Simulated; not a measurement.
{"formula": "Ac(SeO3)Cl", "space_group": "Pnma", "property": "orbital make-up of the electronic states", "method": {"name": "r²SCAN, with Löwdin's projections of the states", "program": "our DFT code", "known_error": "In our tests on 61 crystals, our DFT code and VASP agreed within 0.05 eV on a centre and 1 point on a share nine times in ten, but another choice of orbitals often changes a share by 10 to 60% of itself, and typically moves a centre by 0.1 eV, or by 0.3 for an early metal's d and 0.7 for a metal's p."}, "notes": ["Our DFT code projects the states on free atoms' orbitals, made orthogonal by Löwdin's method, and our own script averages over energy, so counts and shares are approximate.", "A shell's centre is the mean energy of the middle 80% of its filled states, over all its element's atoms, and its marks are the means around their 10% and 90% points. Its count includes its share of the bonds, so a formally empty shell has one too.", "What a shell has below the lowest energy that is counted, as in the 2s bands of N, O and F, is left out, so its count can be short.", "Energies are from the valence-band top, and states are counted down to −12 eV. A shell may have gaps between its marks, so its centre is a mean and needn't be a level. Weight in a distant band can pull a mark far out, and the centre too.", "The shares of the highest filled and the lowest empty state are means over any states that are degenerate with them. Those within 0.3 eV can differ, since a flatter band nearby can outweigh that state.", "The rest of the states lies in shells that aren't named, such as most elements' outer s, or in no orbital, as between the atoms. Most metals' empty p shells aren't projected on, so their neighbours' counts and shares take in part of that weight.", "The d shell of Ac is wide enough to take in part of the neighbours' states, so its weight in the filled states can be too high.", "The f shell of Ac is empty in the free atom, so its count is mixed in from other states, and its weight in the filled states depends much on the projection.", "These states are calculated without spin–orbit coupling, which would split Se 4p.", "The remaining notes are on the crystal's structure and ground state.", "The gap in r²SCAN is typically 20 to 30% too narrow, by our tests."], "values": {"filled_shells": {"Ac 6d": {"electrons_per_atom": 1.1, "centre_eV": -2.4, "lower_mark_eV": -5.7, "upper_mark_eV": -0.9}, "Ac 5f": {"electrons_per_atom": 0.4, "centre_eV": -1.82, "lower_mark_eV": -5.6, "upper_mark_eV": -0.6}, "Se 4p": {"electrons_per_atom": 2.1, "centre_eV": -4.38, "lower_mark_eV": -5.6, "upper_mark_eV": -0.9}, "Cl 3p": {"electrons_per_atom": 5.4, "centre_eV": -1.08, "lower_mark_eV": -1.8, "upper_mark_eV": -0.6}, "O 2p": {"electrons_per_atom": 4.7, "centre_eV": -2.13, "lower_mark_eV": -5.1, "upper_mark_eV": -0.5}}, "shares_within_0.3_eV_of_the_valence_band_top_percent": {"O 2p": 59, "Cl 3p": 15, "Se 4p": 11, "Ac 6d": 2, "Ac 5f": 1, "the rest": 12}, "shares_within_0.3_eV_of_the_conduction_band_bottom_percent": {"Se 4p": 49, "O 2p": 18, "Ac 6d": 13, "Ac 5f": 2, "the rest": 18}, "shares_of_the_highest_filled_state_percent": {"O 2p": 64, "Se 4p": 13, "Cl 3p": 6, "Ac 6d": 4, "the rest": 13}, "shares_of_the_lowest_empty_state_percent": {"Se 4p": 45, "Ac 6d": 19, "O 2p": 16, "Ac 5f": 2, "the rest": 19}}, "structure": {"cell": {"a": 7.62, "b": 7.533, "c": 9.498}, "sites": [["Ac", "4c", 0.1269, 0.25, 0.0355], ["Se", "4c", 0.2187, 0.25, 0.6276], ["Cl", "4c", 0.4734, 0.25, 0.1765], ["O", "4c", 0.2579, 0.25, 0.8012], ["O", "8d", 0.1471, 0.5815, 0.0683]], "relaxed_in": "r²SCAN", "starting_structure": "a guess, made by putting other elements into another crystal's structure, and relaxing or resizing it with learned potentials"}, "ground_state": {"method": "r²SCAN", "program": "our DFT code", "energy_above_hull_meV_per_atom": 29, "magnetic_order": "none"}, "run_times": {"this_property": ["Our DFT code, r²SCAN single point with density of states (24 atoms, 48 k-points, 384-point k-mesh for the density of states): 1.9 min on 16 vCPUs (Intel Xeon)."]}}